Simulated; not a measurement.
{"material": "P2₁/m HfSe₃(10-1) on Cm ScAl₃N₄(010) [wurtzite (11-20)]", "family": "junctions of semiconductors and insulators", "design": {"substrate": "ScAl3N4", "film": "HfSe3", "fit": 1}, "method": "One abrupt interface between two stoichiometric slabs in vacuum, at 0 K, with the film strained to the substrate. Indices are on the axes of each space group's standard setting. Each crystal was relaxed beforehand in r²SCAN+rVV10 in VASP. The learned potential PET-MAD ranked its faces and endings, and with D3 chose the arrangement, and but for magnetic metals and some other magnets set the film's thinning and inner displacements and each slab's far face, which DFT holds as they are. r²SCAN+rVV10 in our DFT code (PAW, 480 eV, dipole correction) relaxed up to 6 Å on each side of the interface, and the same atoms of each slab alone, for up to three pairs of endings. The values are those of the pair with the highest work of separation less the cost of its two cuts, which is the potential's less what the bare slabs gain in DFT. Band edges are those of the unstrained bulk crystals in HSE06, plus any spin–orbit shift from r²SCAN in VASP, lined up by the atoms' potentials in each slab's middle, and followed to the interface along any field there.", "check_against_measurements": {"summary": "The valence offsets were compared with published measurements on 103 pairs, whatever face was measured, and the conduction offsets on 40, many of them derived from measured gaps. They were 0.91 and 0.93 eV off (root mean square). Half of the valence offsets were within 0.38 eV, but 19 missed by over 1 eV, and the worst by 3.9 eV. Sorted afterwards, those with a face that is said to be made neutral by a partly filled plane, or with a warning of a field, did no better than predicting no change, and those with a gap of over 6 eV were about 1.2 eV off. The work and the dipole are unchecked. About a fifth of the library was added after this comparison: most of its magnets, ordered alloys and semimetals, every crystal of over 24 atoms, and those with Pr, Nd or a noble gas.", "properties": {"valence offset": {"bar": "missed, with a mean error in a change of 0.92 eV, against a bar of 0.35 and 1.76 for predicting no change", "least_change_taken_as_resolved": "0.95 eV"}, "conduction offset": {"bar": "missed, with a mean error in a change of 0.70 eV, against a bar of 0.35 and 1.42 for predicting no change", "least_change_taken_as_resolved": "0.95 eV"}}}, "known_limit": "Our DFT code often warns that a k-mesh, which is shifted off Γ, lacks the crystal's symmetry. For 107 bulk crystals with that warning, the HSE06 gaps were within 0.1 eV of VASP's. Its effect on the slabs is untested.", "warnings": ["ScAl₃N₄ is a small ordered cell, which stands for a crystal whose mixed atoms are usually disordered. Its gap and band edges may differ from a random one's by a few tenths of an eV.", "Nothing tests how far the two crystals would react in time, or whether this interface could be grown. Other faces, endings or oxygen contents can give very different values."], "substrate": {"formula": "ScAl3N4", "space_group": "Cm", "lattice_lengths_A": [11.554, 3.202, 5.592], "face": "(010)", "cells_in_the_ending": 1, "outer_planes_before_relaxing": "ScAl₃N₄, ScAl₃N₄ at 1.6 Å", "on_the_relaxed_bare_face": "each element's outermost atom lies at a depth of 0.0 Å for Sc, 0.1 Å for N and 0.4 Å for Al", "hse06_gap_eV": 5.04, "r2scan_rvv10_gap_without_spin_orbit_coupling_eV": 4.23, "spin_orbit_coupling_included": false, "bare_ionisation_energy_eV": 6.02, "bare_electron_affinity_eV": 0.98}, "film": {"formula": "HfSe3", "space_group": "P2_1/m", "lattice_lengths_A": [5.377, 3.723, 9.495], "face": "(10-1)", "cells_in_the_ending": 1, "outer_planes_before_relaxing": "Se, Se₂ at 0.3 Å, Hf at 0.8 Å, Hf at 2.1 Å", "on_the_relaxed_bare_face": "each element's outermost atom lies at a depth of 0.0 Å for Se and 1.0 Å for Hf", "note": "The lattice lengths are the unstrained crystal's, and the bare levels the strained film's.", "hse06_gap_eV": 0.83, "r2scan_rvv10_gap_without_spin_orbit_coupling_eV": 0.45, "spin_orbit_coupling_included": true, "bare_ionisation_energy_eV": 5.35, "bare_electron_affinity_eV": 4.52}, "fit": "3 cells of HfSe₃(10-1) on 2 of ScAl₃N₄(010), with [101] along [101], in 113.1 Å² and 312 atoms; the film is strained by +0.1% and −1.7% in the plane and +0.6% along its normal", "values": {"valence_offset_eV": 1.92, "conduction_offset_eV": -2.29, "work_of_separation_J_per_m2": 0.78, "shortest_distance_across_A": 2.07, "interface_dipole_eV": 1.25, "alignment": "straddling (type I), with the lower conduction edge in HfSe₃ and the higher valence edge in HfSe₃"}, "standard_errors": {}, "definitions": {"valence_offset_eV": "The film's valence edge less the substrate's.", "conduction_offset_eV": "The film's conduction edge less the substrate's.", "work_of_separation_J_per_m2": "The energy to part the interface into two relaxed slabs, with the film still strained.", "shortest_distance_across_A": "The shortest distance between an atom of the substrate and one of the film.", "interface_dipole_eV": "How far joining raises the film's levels against the substrate's, from where a common vacuum level puts them."}, "search": ["the learned potential PET-MAD, with D3's dispersion, relaxed 32 placings, and has a work of separation of 0.80 J/m² for this one", "ScAl₃N₄ ends, before relaxing and in one cell of its face, in ScAl₃N₄, ScAl₃N₄ at 1.6 Å", "HfSe₃ ends, before relaxing and in one cell of its face, in Se, Se₂ at 0.3 Å, Hf at 0.8 Å, Hf at 2.1 Å", "ScAl₃N₄'s indices are on its ordered cell's axes, and its (010) is the (11-20) face of its parent wurtzite"], "other_endings": [], "bonding": "shortest distance across 2.07 Å (Se–N, the film's atom first); contacts within 1.17 times their covalent radii and 0.7 Å of both atoms' shortest: Se–N 1.8 per nm² at 2.07–2.16 Å, Hf–N 1.8 per nm² at 2.29–2.33 Å, Se–Al 3.5 per nm² at 2.47–2.74 Å, Se–Sc 2.7 per nm² at 2.81–2.97 Å, Hf–Al 0.9 per nm² at 3.02 Å", "structure": {"cell_A": [[0.0, 10.111, 0.0], [-11.184, 0.0, 0.0], [0.0, 0.0, 56.0]], "symbols": "Sc Al Al Al N N N N Sc Al Al Al N N N N Sc Al Al Al N N N N Sc Al Al Al N N N N Sc Al Al Al N N N N Sc Al Al Al N N N N Sc Al Al Al N N N N Sc Al Al Al N N N N Sc Al Al Al N N N N Sc Al Al Al N N N N Sc Al Al Al N N N N Sc Al Al Al N N N N Sc Al Al Al N N N N Sc Al Al Al N N N N Sc Al Al Al N N N N Sc Al Al Al N N N N Sc Al Al Al N N N N Sc Al Al Al N N N N Sc Al Al Al N N N N Sc Al Al Al N N N N Sc Al Al Al N N N N Sc Al Al Al N N N N Sc Al Al Al N N N N Sc Al Al Al N N N N Se Se Se Hf Hf Se Se Se Se Se Se Hf Hf Se Se Se Se Se Se Hf Hf Se Se Se Se Se Se Hf Hf Se Se Se Se Se Se Hf Hf Se Se Se Se Se Se Hf Hf Se Se Se Se Se Se Hf Hf Se Se Se Se Se Se Hf Hf Se Se Se Se Se Se Hf Hf Se Se Se Se Se Se Hf Hf Se Se Se Se Se Se Hf Hf Se Se Se Se Se Se Hf Hf Se Se Se Se Se Se Hf Hf Se Se Se Se Se Se Hf Hf Se Se Se Se Se Se Hf Hf Se Se Se", "substrate_atoms": 192, "positions_from_the_learned_potential_A": [[-2.88, 4.99, 6.64], [-1.11, 2.71, 7.22], [-2.58, 0.13, 7.09], [-1.18, 7.66, 7.12], [-0.95, 4.47, 6.92], [-2.73, 1.93, 7.0], [-1.04, 9.41, 6.72], [-2.81, 6.93, 7.0], [-5.57, 10.06, 8.31], [-3.72, 7.6, 8.45], [-5.61, 5.1, 8.41], [-3.76, 2.55, 8.46], [-3.59, 9.51, 8.45], [-5.59, 7.06, 8.47], [-3.86, 4.41, 8.33], [-5.59, 2.03, 8.51], [-2.82, 5.04, 9.99], [-0.91, 2.62, 10.1], [-2.75, 0.04, 10.06], [-0.96, 7.6, 10.08], [-0.82, 4.52, 10.06], [-2.77, 2.01, 10.06], [-1.01, 9.48, 9.99], [-2.81, 7.12, 10.08], [-5.59, 10.11, 11.64], [-3.69, 7.68, 11.64], [-5.56, 5.11, 11.64], [-3.73, 2.54, 11.64], [-3.59, 9.58, 11.64], [-5.55, 7.07, 11.64], [-3.83, 4.41, 11.64], [-5.59, 2.08, 11.64], [-2.79, 5.05, 13.25], [-0.89, 2.63, 13.25], [-2.76, 0.05, 13.25], [-0.93, 7.6, 13.25], [-0.8, 4.53, 13.25], [-2.76, 2.01, 13.25], [-1.04, 9.47, 13.25], [-2.79, 7.13, 13.25], [-5.59, 10.11, 14.85], [-3.69, 7.68, 14.85], [-5.56, 5.11, 14.85], [-3.73, 2.54, 14.85], [-3.59, 9.58, 14.85], [-5.55, 7.07, 14.85], [-3.83, 4.41, 14.85], [-5.59, 2.08, 14.85], [-2.79, 5.05, 16.45], [-0.89, 2.63, 16.45], [-2.76, 0.05, 16.45], [-0.93, 7.6, 16.45], [-0.8, 4.53, 16.45], [-2.76, 2.01, 16.45], [-1.04, 9.47, 16.45], [-2.79, 7.13, 16.45], [-5.59, 10.11, 18.05], [-3.69, 7.68, 18.05], [-5.56, 5.11, 18.05], [-3.73, 2.54, 18.05], [-3.59, 9.58, 18.05], [-5.55, 7.07, 18.05], [-3.83, 4.41, 18.05], [-5.59, 2.08, 18.05], [-2.81, 5.03, 19.69], [-0.9, 2.62, 19.6], [-2.75, 0.05, 19.62], [-0.93, 7.61, 19.6], [-0.81, 4.52, 19.64], [-2.78, 2.02, 19.63], [-1.02, 9.48, 19.68], [-2.78, 7.1, 19.59], [-5.62, 10.09, 21.34], [-3.71, 7.64, 21.12], [-5.61, 5.08, 21.29], [-3.8, 2.55, 21.18], [-3.63, 9.54, 21.17], [-5.57, 7.04, 21.18], [-3.87, 4.41, 21.35], [-5.65, 2.07, 21.25], [-2.86, 5.0, 23.01], [-0.98, 2.58, 22.7], [-2.78, 0.02, 22.75], [-0.93, 7.59, 22.69], [-0.91, 4.49, 22.78], [-2.8, 1.96, 22.71], [-1.09, 9.42, 22.87], [-2.74, 7.05, 22.68], [-5.67, 9.88, 24.7], [-3.81, 7.8, 23.95], [-5.41, 5.19, 24.4], [-3.9, 2.41, 24.12], [-3.75, 9.56, 24.21], [-5.4, 6.99, 24.15], [-3.83, 4.15, 24.7], [-5.59, 1.78, 24.25], [-8.47, 4.99, 6.64], [-6.7, 2.71, 7.22], [-8.17, 0.13, 7.09], [-6.78, 7.66, 7.12], [-6.54, 4.47, 6.92], [-8.33, 1.93, 7.0], [-6.63, 9.41, 6.72], [-8.4, 6.93, 7.0], [-11.16, 10.06, 8.31], [-9.32, 7.6, 8.45], [-0.02, 5.1, 8.41], [-9.35, 2.55, 8.46], [-9.18, 9.51, 8.45], [-11.18, 7.06, 8.47], [-9.46, 4.41, 8.33], [-11.18, 2.03, 8.51], [-8.41, 5.04, 9.99], [-6.5, 2.62, 10.1], [-8.34, 0.04, 10.06], [-6.55, 7.6, 10.08], [-6.41, 4.52, 10.06], [-8.36, 2.01, 10.06], [-6.6, 9.48, 9.99], [-8.4, 7.12, 10.08], [-11.18, 10.11, 11.64], [-9.28, 7.68, 11.64], [-11.15, 5.11, 11.64], [-9.32, 2.54, 11.64], [-9.19, 9.58, 11.64], [-11.14, 7.07, 11.64], [-9.43, 4.41, 11.64], [-11.18, 2.08, 11.64], [-8.39, 5.05, 13.25], [-6.48, 2.63, 13.25], [-8.35, 0.05, 13.25], [-6.53, 7.6, 13.25], [-6.39, 4.53, 13.25], [-8.35, 2.01, 13.25], [-6.63, 9.47, 13.25], [-8.39, 7.13, 13.25], [-11.18, 10.11, 14.85], [-9.28, 7.68, 14.85], [-11.15, 5.11, 14.85], [-9.32, 2.54, 14.85], [-9.19, 9.58, 14.85], [-11.14, 7.07, 14.85], [-9.43, 4.41, 14.85], [-11.18, 2.08, 14.85], [-8.39, 5.05, 16.45], [-6.48, 2.63, 16.45], [-8.35, 0.05, 16.45], [-6.53, 7.6, 16.45], [-6.39, 4.53, 16.45], [-8.35, 2.01, 16.45], [-6.63, 9.47, 16.45], [-8.39, 7.13, 16.45], [-11.18, 10.11, 18.05], [-9.28, 7.68, 18.05], [-11.15, 5.11, 18.05], [-9.32, 2.54, 18.05], [-9.19, 9.58, 18.05], [-11.14, 7.07, 18.05], [-9.43, 4.41, 18.05], [-11.18, 2.08, 18.05], [-8.41, 5.03, 19.71], [-6.5, 2.61, 19.64], [-8.35, 0.04, 19.65], [-6.53, 7.61, 19.62], [-6.41, 4.52, 19.66], [-8.37, 2.02, 19.67], [-6.61, 9.48, 19.68], [-8.37, 7.11, 19.62], [-11.17, 0.0, 21.31], [-9.27, 7.64, 21.18], [-11.16, 5.09, 21.22], [-9.35, 2.56, 21.24], [-9.18, 9.55, 21.23], [-11.13, 7.04, 21.14], [-9.41, 4.44, 21.41], [-0.01, 2.08, 21.17], [-8.51, 4.96, 23.18], [-6.57, 2.57, 22.87], [-8.39, 0.03, 22.86], [-6.53, 7.56, 22.78], [-6.46, 4.47, 22.99], [-8.43, 2.02, 22.9], [-6.67, 9.43, 22.97], [-8.33, 7.01, 22.77], [-0.15, 9.83, 24.63], [-9.38, 7.77, 24.08], [-0.1, 5.28, 24.27], [-9.65, 2.39, 24.31], [-9.36, 9.56, 24.3], [-11.03, 7.07, 24.11], [-9.93, 4.15, 24.8], [-0.14, 1.71, 24.09], [-10.76, 4.17, 49.36], [-1.43, 1.25, 49.0], [-10.76, 7.68, 49.18], [-1.44, 5.79, 48.4], [-10.76, 2.23, 47.28], [-1.44, 0.29, 46.85], [-10.76, 7.1, 46.88], [-1.44, 3.99, 46.38], [-10.76, 2.02, 44.36], [-1.44, 9.16, 44.0], [-10.76, 5.74, 44.03], [-1.44, 3.81, 43.57], [-10.76, 0.07, 42.28], [-1.44, 8.25, 41.82], [-10.76, 4.83, 41.85], [-1.44, 1.86, 41.49], [-10.76, 10.0, 39.41], [-1.44, 7.03, 39.05], [-10.76, 3.61, 39.08], [-1.44, 1.68, 38.62], [-10.76, 8.05, 37.33], [-1.44, 6.12, 36.87], [-10.76, 2.7, 36.9], [-1.44, 9.85, 36.54], [-10.76, 7.87, 34.46], [-1.44, 4.9, 34.11], [-10.76, 1.48, 34.13], [-1.44, 9.66, 33.67], [-10.76, 5.92, 32.38], [-1.44, 3.99, 31.92], [-10.76, 0.57, 31.95], [-1.44, 7.72, 31.59], [-10.76, 5.73, 29.42], [-1.56, 2.79, 28.44], [-10.77, 9.52, 29.12], [-1.47, 7.54, 28.81], [-10.68, 4.02, 26.93], [-1.1, 2.07, 25.96], [-10.82, 8.44, 27.04], [-1.51, 5.7, 26.34], [-3.3, 4.17, 49.36], [-5.16, 1.25, 49.0], [-3.31, 7.68, 49.18], [-5.17, 5.79, 48.4], [-3.3, 2.23, 47.28], [-5.17, 0.29, 46.85], [-3.3, 7.1, 46.88], [-5.16, 3.99, 46.38], [-3.3, 2.02, 44.36], [-5.16, 9.16, 44.0], [-3.3, 5.74, 44.03], [-5.16, 3.81, 43.57], [-3.3, 0.07, 42.28], [-5.16, 8.25, 41.82], [-3.3, 4.83, 41.85], [-5.16, 1.86, 41.49], [-3.3, 10.0, 39.41], [-5.16, 7.03, 39.05], [-3.3, 3.61, 39.08], [-5.16, 1.68, 38.62], [-3.3, 8.05, 37.33], [-5.16, 6.12, 36.87], [-3.3, 2.7, 36.9], [-5.16, 9.85, 36.54], [-3.3, 7.87, 34.46], [-5.16, 4.9, 34.11], [-3.3, 1.48, 34.13], [-5.16, 9.66, 33.67], [-3.3, 5.92, 32.38], [-5.16, 3.99, 31.92], [-3.3, 0.57, 31.95], [-5.16, 7.72, 31.59], [-3.29, 5.73, 29.46], [-5.09, 2.68, 28.97], [-3.3, 9.51, 29.26], [-5.14, 7.57, 28.83], [-3.39, 3.88, 26.89], [-5.33, 2.01, 26.5], [-3.28, 8.64, 27.09], [-5.33, 5.63, 26.85], [-7.03, 4.17, 49.36], [-8.89, 1.25, 49.0], [-7.03, 7.68, 49.18], [-8.9, 5.79, 48.4], [-7.03, 2.23, 47.28], [-8.89, 0.29, 46.85], [-7.03, 7.1, 46.88], [-8.89, 3.99, 46.38], [-7.03, 2.02, 44.36], [-8.89, 9.16, 44.0], [-7.03, 5.74, 44.03], [-8.89, 3.81, 43.57], [-7.03, 0.07, 42.28], [-8.89, 8.25, 41.82], [-7.03, 4.83, 41.85], [-8.89, 1.86, 41.49], [-7.03, 10.0, 39.41], [-8.89, 7.03, 39.05], [-7.03, 3.61, 39.08], [-8.89, 1.68, 38.62], [-7.03, 8.05, 37.33], [-8.89, 6.12, 36.87], [-7.03, 2.7, 36.9], [-8.89, 9.85, 36.54], [-7.03, 7.87, 34.46], [-8.89, 4.9, 34.11], [-7.03, 1.48, 34.13], [-8.89, 9.66, 33.67], [-7.03, 5.92, 32.38], [-8.89, 3.99, 31.92], [-7.03, 0.57, 31.95], [-8.89, 7.72, 31.59], [-7.05, 5.74, 29.61], [-9.23, 2.75, 28.77], [-7.01, 9.55, 29.16], [-8.87, 7.56, 28.77], [-7.02, 3.79, 27.65], [-8.63, 1.71, 26.71], [-6.96, 8.55, 27.02], [-8.67, 5.81, 26.65]], "relaxed_positions_A": [[-2.88, 4.99, 6.64], [-1.11, 2.71, 7.22], [-2.58, 0.13, 7.09], [-1.18, 7.66, 7.12], [-0.95, 4.47, 6.92], [-2.73, 1.93, 7.0], [-1.04, 9.41, 6.72], [-2.81, 6.93, 7.0], [-5.57, 10.06, 8.31], [-3.72, 7.6, 8.45], [-5.61, 5.1, 8.41], [-3.76, 2.55, 8.46], [-3.59, 9.51, 8.45], [-5.59, 7.06, 8.47], [-3.86, 4.41, 8.33], [-5.59, 2.03, 8.51], [-2.82, 5.04, 9.99], [-0.91, 2.62, 10.1], [-2.75, 0.04, 10.06], [-0.96, 7.6, 10.08], [-0.82, 4.52, 10.06], [-2.77, 2.01, 10.06], [-1.01, 9.48, 9.99], [-2.81, 7.12, 10.08], [-5.59, 10.11, 11.64], [-3.69, 7.68, 11.64], [-5.56, 5.11, 11.64], [-3.73, 2.54, 11.64], [-3.59, 9.58, 11.64], [-5.55, 7.07, 11.64], [-3.83, 4.41, 11.64], [-5.59, 2.08, 11.64], [-2.79, 5.05, 13.25], [-0.89, 2.63, 13.25], [-2.76, 0.05, 13.25], [-0.93, 7.6, 13.25], [-0.8, 4.53, 13.25], [-2.76, 2.01, 13.25], [-1.04, 9.47, 13.25], [-2.79, 7.13, 13.25], [-5.59, 10.11, 14.85], [-3.69, 7.68, 14.85], [-5.56, 5.11, 14.85], [-3.73, 2.54, 14.85], [-3.59, 9.58, 14.85], [-5.55, 7.07, 14.85], [-3.83, 4.41, 14.85], [-5.59, 2.08, 14.85], [-2.79, 5.05, 16.45], [-0.89, 2.63, 16.45], [-2.76, 0.05, 16.45], [-0.93, 7.6, 16.45], [-0.8, 4.53, 16.45], [-2.76, 2.01, 16.45], [-1.04, 9.47, 16.45], [-2.79, 7.13, 16.45], [-5.59, 10.11, 18.05], [-3.69, 7.68, 18.05], [-5.56, 5.11, 18.05], [-3.73, 2.54, 18.05], [-3.59, 9.58, 18.05], [-5.55, 7.07, 18.05], [-3.83, 4.41, 18.05], [-5.59, 2.08, 18.05], [-2.82, 5.01, 19.7], [-0.9, 2.62, 19.61], [-2.75, 0.06, 19.63], [-0.93, 7.61, 19.61], [-0.81, 4.52, 19.64], [-2.78, 2.03, 19.64], [-1.02, 9.49, 19.68], [-2.78, 7.09, 19.59], [-5.61, 10.07, 21.36], [-3.7, 7.64, 21.13], [-5.62, 5.09, 21.3], [-3.8, 2.54, 21.2], [-3.62, 9.54, 21.16], [-5.57, 7.05, 21.18], [-3.88, 4.41, 21.36], [-5.65, 2.06, 21.26], [-2.87, 4.99, 23.03], [-0.98, 2.58, 22.7], [-2.78, 0.02, 22.75], [-0.93, 7.58, 22.7], [-0.92, 4.48, 22.78], [-2.8, 1.96, 22.72], [-1.09, 9.41, 22.87], [-2.74, 7.04, 22.68], [-5.67, 9.86, 24.72], [-3.81, 7.79, 23.96], [-5.41, 5.18, 24.42], [-3.84, 2.39, 24.19], [-3.77, 9.56, 24.19], [-5.39, 6.99, 24.14], [-3.83, 4.15, 24.72], [-5.57, 1.79, 24.28], [-8.47, 4.99, 6.64], [-6.7, 2.71, 7.22], [-8.17, 0.13, 7.09], [-6.78, 7.66, 7.12], [-6.54, 4.47, 6.92], [-8.33, 1.93, 7.0], [-6.63, 9.41, 6.72], [-8.4, 6.93, 7.0], [-11.16, 10.06, 8.31], [-9.32, 7.6, 8.45], [-0.02, 5.1, 8.41], [-9.35, 2.55, 8.46], [-9.18, 9.51, 8.45], [-11.18, 7.06, 8.47], [-9.46, 4.41, 8.33], [-11.18, 2.03, 8.51], [-8.41, 5.04, 9.99], [-6.5, 2.62, 10.1], [-8.34, 0.04, 10.06], [-6.55, 7.6, 10.08], [-6.41, 4.52, 10.06], [-8.36, 2.01, 10.06], [-6.6, 9.48, 9.99], [-8.4, 7.12, 10.08], [-11.18, 10.11, 11.64], [-9.28, 7.68, 11.64], [-11.15, 5.11, 11.64], [-9.32, 2.54, 11.64], [-9.19, 9.58, 11.64], [-11.14, 7.07, 11.64], [-9.43, 4.41, 11.64], [-11.18, 2.08, 11.64], [-8.39, 5.05, 13.25], [-6.48, 2.63, 13.25], [-8.35, 0.05, 13.25], [-6.53, 7.6, 13.25], [-6.39, 4.53, 13.25], [-8.35, 2.01, 13.25], [-6.63, 9.47, 13.25], [-8.39, 7.13, 13.25], [-11.18, 10.11, 14.85], [-9.28, 7.68, 14.85], [-11.15, 5.11, 14.85], [-9.32, 2.54, 14.85], [-9.19, 9.58, 14.85], [-11.14, 7.07, 14.85], [-9.43, 4.41, 14.85], [-11.18, 2.08, 14.85], [-8.39, 5.05, 16.45], [-6.48, 2.63, 16.45], [-8.35, 0.05, 16.45], [-6.53, 7.6, 16.45], [-6.39, 4.53, 16.45], [-8.35, 2.01, 16.45], [-6.63, 9.47, 16.45], [-8.39, 7.13, 16.45], [-11.18, 10.11, 18.05], [-9.28, 7.68, 18.05], [-11.15, 5.11, 18.05], [-9.32, 2.54, 18.05], [-9.19, 9.58, 18.05], [-11.14, 7.07, 18.05], [-9.43, 4.41, 18.05], [-11.18, 2.08, 18.05], [-8.41, 5.02, 19.72], [-6.5, 2.61, 19.65], [-8.35, 0.05, 19.65], [-6.53, 7.61, 19.62], [-6.41, 4.51, 19.67], [-8.37, 2.03, 19.67], [-6.61, 9.49, 19.69], [-8.37, 7.1, 19.62], [-11.16, -0.02, 21.33], [-9.26, 7.63, 21.2], [-11.16, 5.1, 21.23], [-9.35, 2.56, 21.25], [-9.17, 9.55, 21.23], [-11.13, 7.05, 21.15], [-9.41, 4.43, 21.42], [-0.0, 2.07, 21.17], [-8.52, 4.94, 23.2], [-6.56, 2.57, 22.88], [-8.39, 0.03, 22.87], [-6.53, 7.56, 22.79], [-6.47, 4.46, 23.0], [-8.43, 2.01, 22.9], [-6.68, 9.43, 22.99], [-8.34, 7.0, 22.78], [-0.15, 9.81, 24.65], [-9.38, 7.74, 24.12], [-0.11, 5.26, 24.29], [-9.66, 2.39, 24.31], [-9.38, 9.54, 24.3], [-11.04, 7.05, 24.12], [-9.93, 4.14, 24.77], [-0.15, 1.7, 24.09], [-10.77, 4.14, 49.37], [-1.45, 1.22, 49.01], [-10.78, 7.65, 49.18], [-1.46, 5.76, 48.41], [-10.78, 2.2, 47.29], [-1.46, 0.26, 46.86], [-10.77, 7.07, 46.89], [-1.45, 3.96, 46.39], [-10.77, 1.99, 44.37], [-1.45, 9.13, 44.01], [-10.77, 5.71, 44.04], [-1.45, 3.78, 43.58], [-10.77, 0.04, 42.29], [-1.45, 8.22, 41.83], [-10.77, 4.8, 41.86], [-1.45, 1.83, 41.5], [-10.77, 9.97, 39.42], [-1.45, 7.0, 39.06], [-10.77, 3.58, 39.09], [-1.45, 1.65, 38.63], [-10.77, 8.02, 37.34], [-1.45, 6.09, 36.88], [-10.77, 2.67, 36.91], [-1.45, 9.81, 36.55], [-10.77, 7.84, 34.47], [-1.45, 4.87, 34.12], [-10.77, 1.45, 34.14], [-1.45, 9.63, 33.68], [-10.77, 5.89, 32.39], [-1.45, 3.96, 31.93], [-10.77, 0.54, 31.96], [-1.45, 7.68, 31.6], [-10.77, 5.73, 29.45], [-1.56, 2.8, 28.46], [-10.79, 9.52, 29.16], [-1.48, 7.52, 28.81], [-10.69, 3.97, 26.96], [-1.11, 2.04, 25.89], [-10.85, 8.44, 27.05], [-1.53, 5.68, 26.35], [-3.32, 4.14, 49.37], [-5.18, 1.22, 49.01], [-3.32, 7.65, 49.18], [-5.19, 5.76, 48.41], [-3.32, 2.2, 47.29], [-5.18, 0.26, 46.86], [-3.32, 7.07, 46.89], [-5.18, 3.96, 46.39], [-3.32, 1.99, 44.37], [-5.18, 9.13, 44.01], [-3.32, 5.71, 44.04], [-5.18, 3.78, 43.58], [-3.32, 0.04, 42.29], [-5.18, 8.22, 41.83], [-3.32, 4.8, 41.86], [-5.18, 1.83, 41.5], [-3.32, 9.97, 39.42], [-5.18, 7.0, 39.06], [-3.32, 3.58, 39.09], [-5.18, 1.65, 38.63], [-3.32, 8.02, 37.34], [-5.18, 6.09, 36.88], [-3.32, 2.67, 36.91], [-5.18, 9.81, 36.55], [-3.32, 7.84, 34.47], [-5.18, 4.87, 34.12], [-3.32, 1.45, 34.14], [-5.18, 9.63, 33.68], [-3.32, 5.89, 32.39], [-5.18, 3.96, 31.93], [-3.32, 0.54, 31.96], [-5.18, 7.68, 31.6], [-3.31, 5.71, 29.44], [-5.11, 2.7, 29.01], [-3.3, 9.48, 29.29], [-5.16, 7.57, 28.83], [-3.42, 3.87, 26.96], [-5.38, 2.0, 26.42], [-3.31, 8.65, 27.08], [-5.38, 5.62, 26.85], [-7.05, 4.14, 49.37], [-8.91, 1.22, 49.01], [-7.05, 7.65, 49.18], [-8.91, 5.76, 48.41], [-7.05, 2.2, 47.29], [-8.91, 0.26, 46.86], [-7.05, 7.07, 46.89], [-8.91, 3.96, 46.39], [-7.05, 1.99, 44.37], [-8.91, 9.13, 44.01], [-7.05, 5.71, 44.04], [-8.91, 3.78, 43.58], [-7.05, 0.04, 42.29], [-8.91, 8.22, 41.83], [-7.05, 4.8, 41.86], [-8.91, 1.83, 41.5], [-7.05, 9.97, 39.42], [-8.91, 7.0, 39.06], [-7.05, 3.58, 39.09], [-8.91, 1.65, 38.63], [-7.05, 8.02, 37.34], [-8.91, 6.09, 36.88], [-7.05, 2.67, 36.91], [-8.91, 9.81, 36.55], [-7.05, 7.84, 34.47], [-8.91, 4.87, 34.12], [-7.05, 1.45, 34.14], [-8.91, 9.63, 33.68], [-7.05, 5.89, 32.39], [-8.91, 3.96, 31.93], [-7.05, 0.54, 31.96], [-8.91, 7.68, 31.6], [-7.06, 5.76, 29.63], [-9.22, 2.78, 28.85], [-7.02, 9.54, 29.19], [-8.9, 7.56, 28.79], [-7.02, 3.79, 27.71], [-8.69, 1.71, 26.76], [-7.01, 8.55, 27.04], [-8.75, 5.81, 26.67]], "largest_force_eV_per_A": 0.055}, "run_times": ["structure search with the learned potential PET-MAD and D3 (312 atoms): 1,104 s on 16 vCPUs (AMD EPYC).", "r²SCAN+rVV10 potentials and edges of a bulk crystal in our DFT code, 2 runs (8 atoms): 4 to 6 s each on 16 vCPUs (AMD EPYC).", "HSE06 band edges of a bulk crystal in our DFT code, 2 runs (8 atoms): 8 to 15 s each on 16 vCPUs (AMD EPYC).", "r²SCAN+rVV10 relaxation of a slab in our DFT code, 3 runs (120 to 312 atoms): 157 to 3,281 s each on 16 vCPUs (AMD EPYC, Intel Xeon).", "r²SCAN+rVV10 single point of a slab in our DFT code, 3 runs (120 to 312 atoms): 42 to 869 s each on 16 vCPUs (AMD EPYC, Intel Xeon)."]}